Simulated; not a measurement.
{"material": "P6₃/mmc Hf(10-11) on R3m BaTiO₃(11-20)", "family": "metals on semiconductors and insulators", "design": {"substrate": "BaTiO3 R3m", "film": "Hf", "fit": 1}, "method": "One abrupt interface between two stoichiometric slabs in vacuum, at 0 K, with the film strained to the substrate. Indices are on the axes of each space group's standard setting. Each crystal was relaxed beforehand in r²SCAN+rVV10 in VASP. The learned potential PET-MAD ranked its faces and endings, and with D3 chose the arrangement, and but for magnetic metals and some other magnets set the film's thinning and inner displacements and each slab's far face, which DFT holds as they are. r²SCAN+rVV10 in our DFT code (PAW, 480 eV, dipole correction) relaxed up to 6 Å on each side of the interface, and the same atoms of each slab alone, for up to three pairs of endings. The values are those of the pair with the highest work of separation less the cost of its two cuts, which is the potential's less what the bare slabs gain in DFT. Band edges are those of the unstrained bulk crystals in HSE06, plus any spin–orbit shift from r²SCAN in VASP, lined up by the atoms' potentials in each slab's middle, and followed to the interface along any field there.", "check_against_measurements": {"summary": "The barriers were compared with published measurements on 249 pairs, whatever face was measured and with a pair's two barriers related by its measured gap, and were 0.45 eV off for electrons and 0.53 for holes (root mean square), with the largest misses on wide gaps. Their differences between two substrates under one metal beat predicting none, though for electrons only narrowly without the gaps of over 5 eV, but those between two metals on one substrate didn't: they were 0.44 eV off against 0.38, though 70% of those measured at 0.2 eV or more had the right sign. The works were compared with those of 62 pairs, mostly from liquid drops on ceramics or glass and then raised by 28% (the median by which the solid metals' calculated surface energies exceed their liquids' measured surface tensions), and were 0.76 J/m² too high on average, most of all on nitrides, SiC and diamond, and their differences were worse than predicting none (1.04 against 0.54 J/m²). The dipole is unchecked. Where two metals' barriers were calculated to differ by 0.65 eV or more, the measured difference was typically a third of that, so a ranking of metals is the calculation's, and may not hold in real contacts. The 25 electron barriers that were calculated at 0.6 eV or less, with 1.5 eV or more for holes, were 0.5 eV too low on average. About a fifth of the library was added after this comparison: most of its magnets, ordered alloys and semimetals, every crystal of over 24 atoms, and those with Pr, Nd or a noble gas. Eleven electron barriers with those metals, seven of them Cr's, were then 0.77 eV off, or 0.43 without Cr on BN, which was 2.2 eV too low. Three more were stopped unfinished.", "properties": {"electron barrier": {"bar": "missed, with an error in a change of substrate of 0.63 eV, against a bar of 0.40 and 1.31 for predicting no change", "least_change_taken_as_resolved": "0.65 eV"}, "hole barrier": {"bar": "missed, with an error in a change of substrate of 0.80 eV, against a bar of 0.40 and 1.71 for predicting no change", "least_change_taken_as_resolved": "0.8 eV"}}, "failed": {"a barrier's change between two metals on one substrate": "an error of 0.44 eV, against a bar of 0.40 and 0.38 for predicting no change", "work of separation": "an error in a change of 1.04 J/m², against a bar of 0.45 and 0.54 for predicting no change"}}, "known_limit": "Against measurements of liquid metals on crystals with a gap, this method's works of separation did worse than predicting no change. They are those of ideal, clean faces, and can be many times the measured ones, above all on diamond, SiC and nitrides.", "warnings": ["Nothing tests how far the two crystals would react in time, or whether this interface could be grown. Other faces, endings or oxygen contents can give very different values."], "caution": "Some of these results are doubtful; see the notes after them.", "substrate": {"formula": "BaTiO3", "space_group": "R3m", "lattice_lengths_A": [5.654, 5.654, 6.944], "face": "(11-20)", "cells_in_the_ending": 1, "outer_planes_before_relaxing": "O, BaTiO at 1.4 Å, O₂ at 2.8 Å (the cut goes through a plane of O₂, and leaves it partly filled, with O)", "on_the_relaxed_bare_face": "each element's outermost atom lies at a depth of 0.0 Å for O, 1.0 Å for Ba and 1.2 Å for Ti", "hse06_gap_eV": 3.67, "r2scan_rvv10_gap_without_spin_orbit_coupling_eV": 2.6, "spin_orbit_coupling_included": true, "bare_ionisation_energy_eV": 7.01, "bare_electron_affinity_eV": 3.35}, "film": {"formula": "Hf", "space_group": "P6_3/mmc", "lattice_lengths_A": [3.183, 3.183, 5.022], "face": "(10-11)", "cells_in_the_ending": 1, "outer_planes_before_relaxing": "Hf, Hf at 0.4 Å, Hf at 2.4 Å, Hf at 2.8 Å", "note": "The lattice lengths are the unstrained crystal's, and the bare levels the strained film's.", "bare_work_function_eV": 4.03}, "fit": "5 cells of Hf(10-11) on 4 of BaTiO₃(11-20), with [1-543] along [1-100], in 90.7 Å² and 190 atoms; the film is strained by +0.6% and −1.1% in the plane and +0.2% along its normal", "values": {"electron_barrier_eV": 0.19, "hole_barrier_eV": 3.48, "work_of_separation_J_per_m2": 2.67, "shortest_distance_across_A": 2.11, "interface_dipole_eV": 0.5}, "standard_errors": {"electron_barrier_eV": 0.2, "hole_barrier_eV": 0.2, "interface_dipole_eV": 0.2}, "definitions": {"electron_barrier_eV": "The substrate's conduction edge less the Fermi level.", "hole_barrier_eV": "The Fermi level less the substrate's valence edge.", "work_of_separation_J_per_m2": "The energy to part the interface into two relaxed slabs, with the film still strained.", "shortest_distance_across_A": "The shortest distance between an atom of the substrate and one of the film.", "interface_dipole_eV": "How far joining raises the film's levels against the substrate's, from where a common vacuum level puts them.", "standard_errors": "Rough allowances for tied endings, a field in a slab, charge in r²SCAN's bands or a semimetal's gap on the k-mesh. They aren't statistical, and leave out the method's own error."}, "search": ["the learned potential PET-MAD, with D3's dispersion, relaxed 32 placings, and has a work of separation of 2.79 J/m² for this one", "BaTiO₃ ends, before relaxing and in one cell of its face, in O, BaTiO at 1.4 Å, O₂ at 2.8 Å (the cut goes through a plane of O₂, and leaves it partly filled, with O)", "Hf ends, before relaxing and in one cell of its face, in Hf, Hf at 0.4 Å, Hf at 2.4 Å, Hf at 2.8 Å"], "other_endings": [], "bonding": "shortest distance across 2.11 Å (Hf–O, the film's atom first); contacts within 1.17 times their covalent radii and 0.7 Å of both atoms' shortest: Hf–O 18.8 per nm² at 2.11–2.53 Å", "structure": {"cell_A": [[-7.988, 5.664, 0.0], [-8.018, -5.664, 0.0], [0.0, 0.0, 44.8]], "symbols": "O Ba Ti O O O Ba Ti O O O Ba Ti O O O Ba Ti O O O Ba Ti O O O Ba Ti O O O Ba Ti O O O Ba Ti O O O Ba Ti O O O Ba Ti O O O Ba Ti O O O Ba Ti O O O Ba Ti O O O Ba Ti O O O Ba Ti O O O Ba Ti O O O Ba Ti O O O Ba Ti O O O Ba Ti O O O Ba Ti O O O Ba Ti O O O Ba Ti O O O Ba Ti O O O Ba Ti O O O Ba Ti O O O Ba Ti O O O Ba Ti O O O Ba Ti O O Hf Hf Hf Hf Hf Hf Hf Hf Hf Hf Hf Hf Hf Hf Hf Hf Hf Hf Hf Hf Hf Hf Hf Hf Hf Hf Hf Hf Hf Hf Hf Hf Hf Hf Hf Hf Hf Hf Hf Hf Hf Hf Hf Hf Hf Hf Hf Hf Hf Hf", "substrate_atoms": 140, "positions_from_the_learned_potential_A": [[-2.04, -1.43, 7.01], [-8.01, 5.64, 8.04], [-10.0, 3.03, 8.27], [-8.04, 2.67, 8.19], [-10.03, 4.16, 9.68], [-10.05, 1.24, 9.53], [-8.0, 2.82, 11.04], [-9.95, 0.08, 10.99], [-0.08, -0.05, 10.99], [-10.04, 1.34, 12.41], [-10.04, 4.17, 12.44], [-7.99, 5.66, 13.84], [-9.96, 2.89, 13.84], [-8.06, 2.77, 13.84], [-10.04, 4.17, 15.23], [-10.04, 1.34, 15.27], [-8.0, 2.83, 16.67], [-9.97, 0.05, 16.67], [-8.06, 5.6, 16.67], [-10.04, 1.34, 18.06], [-10.04, 4.17, 18.1], [-7.99, 5.66, 19.49], [-9.96, 2.89, 19.49], [-8.06, 2.77, 19.49], [-10.02, 4.21, 20.95], [-10.03, 1.37, 20.98], [-8.02, 2.8, 22.26], [-10.04, -0.03, 22.28], [-8.0, 5.62, 22.39], [-10.04, 1.35, 23.84], [-2.06, -1.42, 23.82], [-8.0, 5.59, 25.1], [-10.12, 2.79, 25.01], [-8.15, 2.8, 25.33], [-2.36, -1.62, 26.74], [-6.03, 4.23, 7.01], [-12.02, -0.02, 8.04], [-6.0, 3.03, 8.27], [-4.04, 2.67, 8.19], [-6.03, 4.16, 9.68], [-6.05, 1.24, 9.53], [-4.0, 2.82, 11.04], [-5.95, 0.08, 10.99], [-12.08, -0.05, 10.99], [-6.04, 1.34, 12.41], [-6.03, 4.17, 12.44], [-12.01, -0.0, 13.84], [-5.96, 2.89, 13.84], [-4.06, 2.77, 13.84], [-6.03, 4.17, 15.23], [-6.04, 1.34, 15.27], [-4.0, 2.83, 16.67], [-5.96, 0.05, 16.67], [-12.07, -0.06, 16.67], [-6.04, 1.34, 18.06], [-6.03, 4.17, 18.1], [-12.01, -0.0, 19.49], [-5.96, 2.89, 19.49], [-4.06, 2.77, 19.49], [-6.02, 4.2, 20.96], [-6.03, 1.39, 20.99], [-4.0, 2.8, 22.28], [-6.01, -0.02, 22.26], [-12.03, -0.07, 22.37], [-6.0, 1.36, 23.89], [-6.01, 4.22, 23.9], [-12.0, -0.14, 25.14], [-6.16, 2.77, 25.08], [-4.44, 2.87, 26.02], [-13.83, -0.62, 27.14], [-10.04, -1.43, 7.01], [-8.02, -0.02, 8.04], [-10.02, -2.63, 8.27], [-8.06, -3.0, 8.19], [-10.05, -1.51, 9.68], [-2.04, 1.24, 9.53], [-8.01, -2.84, 11.04], [-1.94, 0.08, 10.99], [-8.08, -0.05, 10.99], [-2.04, 1.34, 12.41], [-10.05, -1.49, 12.44], [-8.01, -0.0, 13.84], [-9.97, -2.78, 13.84], [-8.08, -2.89, 13.84], [-10.05, -1.49, 15.23], [-2.04, 1.34, 15.27], [-8.01, -2.84, 16.67], [-1.96, 0.05, 16.67], [-8.07, -0.06, 16.67], [-2.04, 1.34, 18.06], [-10.05, -1.49, 18.1], [-8.01, -0.0, 19.49], [-9.97, -2.78, 19.49], [-8.08, -2.89, 19.49], [-10.03, -1.46, 20.95], [-2.02, 1.39, 20.99], [-8.02, -2.87, 22.25], [-2.03, -0.02, 22.29], [-8.02, -0.05, 22.37], [-2.03, 1.38, 23.9], [-10.06, -1.47, 23.87], [-7.98, -0.03, 25.05], [-9.71, -2.88, 25.08], [-7.86, -2.99, 25.32], [-9.41, -1.55, 26.75], [-6.04, -1.43, 7.01], [-4.02, -0.02, 8.04], [-6.01, -2.63, 8.27], [-12.05, 2.67, 8.19], [-6.05, -1.51, 9.68], [-14.05, 1.24, 9.53], [-12.0, 2.82, 11.04], [-13.95, 0.08, 10.99], [-4.08, -0.05, 10.99], [-14.04, 1.34, 12.41], [-6.05, -1.49, 12.44], [-4.0, -0.0, 13.84], [-5.97, -2.78, 13.84], [-12.07, 2.77, 13.84], [-6.05, -1.49, 15.23], [-14.04, 1.34, 15.27], [-12.0, 2.83, 16.67], [-13.97, 0.05, 16.67], [-4.07, -0.06, 16.67], [-14.04, 1.34, 18.06], [-6.05, -1.49, 18.1], [-4.0, -0.0, 19.49], [-5.97, -2.78, 19.49], [-12.07, 2.77, 19.49], [-6.02, -1.45, 20.94], [-14.03, 1.37, 20.99], [-12.01, 2.79, 22.25], [-14.02, -0.02, 22.28], [-4.02, -0.02, 22.37], [-13.98, 1.33, 23.86], [-5.99, -1.46, 23.8], [-4.02, 0.06, 25.13], [-5.94, -2.88, 25.01], [-12.04, 2.67, 25.35], [-5.92, -1.54, 26.71], [-4.3, 0.63, 37.79], [-12.3, -1.92, 37.41], [-2.7, 1.87, 35.53], [-10.69, -0.73, 35.05], [-12.3, -2.51, 33.04], [-2.68, 0.54, 32.63], [-10.72, -1.26, 30.61], [-4.26, 1.76, 30.16], [-2.48, -0.11, 28.28], [-10.87, -2.79, 27.67], [-1.1, 0.63, 37.79], [-9.1, -1.92, 37.41], [-7.51, -3.79, 35.53], [-7.49, -0.73, 35.05], [-9.1, -2.51, 33.04], [-7.5, -5.12, 32.63], [-7.54, -1.22, 30.54], [-9.13, -3.84, 30.16], [-15.37, 0.04, 28.43], [-7.63, -2.66, 27.57], [-13.9, 0.63, 37.79], [-5.9, -1.92, 37.41], [-12.3, 1.87, 35.53], [-4.29, -0.73, 35.05], [-5.9, -2.51, 33.04], [-12.28, 0.54, 32.63], [-4.26, -1.23, 30.54], [-5.92, -3.74, 30.19], [-12.38, 0.13, 28.5], [-4.15, -2.66, 27.56], [-10.7, 0.63, 37.79], [-10.68, 3.75, 37.41], [-9.1, 1.87, 35.53], [-1.09, -0.73, 35.05], [-10.68, 3.15, 33.04], [-9.08, 0.54, 32.63], [-9.05, 4.41, 30.62], [-10.64, 1.86, 30.19], [-9.28, -0.02, 28.29], [-8.66, 2.87, 27.5], [-7.5, 0.63, 37.79], [-7.48, 3.75, 37.41], [-5.9, 1.87, 35.53], [-13.89, -0.73, 35.05], [-7.48, 3.15, 33.04], [-5.88, 0.54, 32.63], [-13.89, -1.23, 30.77], [-7.45, 1.8, 30.18], [-5.95, -0.05, 28.28], [-5.72, 3.06, 27.84]], "relaxed_positions_A": [[-2.04, -1.43, 7.01], [-8.01, 5.64, 8.04], [-10.0, 3.03, 8.27], [-8.04, 2.67, 8.19], [-10.03, 4.16, 9.68], [-10.05, 1.24, 9.53], [-8.0, 2.82, 11.04], [-9.95, 0.08, 10.99], [-0.08, -0.05, 10.99], [-10.04, 1.34, 12.41], [-10.04, 4.17, 12.44], [-7.99, 5.66, 13.84], [-9.96, 2.89, 13.84], [-8.06, 2.77, 13.84], [-10.04, 4.17, 15.23], [-10.04, 1.34, 15.27], [-8.0, 2.83, 16.67], [-9.97, 0.05, 16.67], [-8.06, 5.6, 16.67], [-10.04, 1.34, 18.06], [-10.04, 4.17, 18.1], [-7.99, 5.66, 19.49], [-9.96, 2.89, 19.49], [-8.06, 2.77, 19.49], [-10.01, 4.22, 20.95], [-10.02, 1.38, 21.0], [-8.02, 2.82, 22.25], [-10.03, -0.01, 22.29], [-8.02, 5.62, 22.4], [-10.03, 1.39, 23.86], [-2.07, -1.42, 23.86], [-8.01, 5.59, 25.1], [-10.07, 2.81, 25.06], [-8.12, 2.87, 25.41], [-2.44, -1.65, 26.79], [-6.03, 4.23, 7.01], [-12.02, -0.02, 8.04], [-6.0, 3.03, 8.27], [-4.04, 2.67, 8.19], [-6.03, 4.16, 9.68], [-6.05, 1.24, 9.53], [-4.0, 2.82, 11.04], [-5.95, 0.08, 10.99], [-12.08, -0.05, 10.99], [-6.04, 1.34, 12.41], [-6.03, 4.17, 12.44], [-12.01, -0.0, 13.84], [-5.96, 2.89, 13.84], [-4.06, 2.77, 13.84], [-6.03, 4.17, 15.23], [-6.04, 1.34, 15.27], [-4.0, 2.83, 16.67], [-5.96, 0.05, 16.67], [-12.07, -0.06, 16.67], [-6.04, 1.34, 18.06], [-6.03, 4.17, 18.1], [-12.01, -0.0, 19.49], [-5.96, 2.89, 19.49], [-4.06, 2.77, 19.49], [-6.01, 4.21, 20.95], [-6.03, 1.39, 20.99], [-3.99, 2.82, 22.27], [-6.02, 0.0, 22.25], [-12.02, -0.06, 22.38], [-6.0, 1.4, 23.9], [-6.02, 4.23, 23.88], [-12.03, -0.09, 25.12], [-6.14, 2.8, 25.08], [-4.45, 2.92, 26.01], [-13.93, -0.67, 27.15], [-10.04, -1.43, 7.01], [-8.02, -0.02, 8.04], [-10.02, -2.63, 8.27], [-8.06, -3.0, 8.19], [-10.05, -1.51, 9.68], [-2.04, 1.24, 9.53], [-8.01, -2.84, 11.04], [-1.94, 0.08, 10.99], [-8.08, -0.05, 10.99], [-2.04, 1.34, 12.41], [-10.05, -1.49, 12.44], [-8.01, -0.0, 13.84], [-9.97, -2.78, 13.84], [-8.08, -2.89, 13.84], [-10.05, -1.49, 15.23], [-2.04, 1.34, 15.27], [-8.01, -2.84, 16.67], [-1.96, 0.05, 16.67], [-8.07, -0.06, 16.67], [-2.04, 1.34, 18.06], [-10.05, -1.49, 18.1], [-8.01, -0.0, 19.49], [-9.97, -2.78, 19.49], [-8.08, -2.89, 19.49], [-10.02, -1.45, 20.96], [-2.03, 1.39, 21.0], [-8.02, -2.86, 22.24], [-2.02, -0.01, 22.28], [-8.01, -0.04, 22.41], [-2.0, 1.41, 23.92], [-10.06, -1.44, 23.93], [-7.99, 0.05, 25.11], [-9.69, -2.85, 25.1], [-7.82, -3.05, 25.41], [-9.37, -1.65, 26.81], [-6.04, -1.43, 7.01], [-4.02, -0.02, 8.04], [-6.01, -2.63, 8.27], [-12.05, 2.67, 8.19], [-6.05, -1.51, 9.68], [-14.05, 1.24, 9.53], [-12.0, 2.82, 11.04], [-13.95, 0.08, 10.99], [-4.08, -0.05, 10.99], [-14.04, 1.34, 12.41], [-6.05, -1.49, 12.44], [-4.0, -0.0, 13.84], [-5.97, -2.78, 13.84], [-12.07, 2.77, 13.84], [-6.05, -1.49, 15.23], [-14.04, 1.34, 15.27], [-12.0, 2.83, 16.67], [-13.97, 0.05, 16.67], [-4.07, -0.06, 16.67], [-14.04, 1.34, 18.06], [-6.05, -1.49, 18.1], [-4.0, -0.0, 19.49], [-5.97, -2.78, 19.49], [-12.07, 2.77, 19.49], [-6.02, -1.43, 20.94], [-14.03, 1.38, 20.99], [-12.0, 2.81, 22.24], [-14.02, -0.01, 22.28], [-4.03, -0.02, 22.39], [-13.98, 1.37, 23.83], [-6.0, -1.45, 23.82], [-4.02, 0.09, 25.14], [-5.95, -2.84, 24.98], [-12.06, 2.66, 25.39], [-5.96, -1.66, 26.76], [-4.33, 0.58, 37.84], [-12.34, -1.97, 37.47], [-2.73, 1.82, 35.59], [-10.72, -0.78, 35.1], [-12.34, -2.57, 33.1], [-2.72, 0.49, 32.69], [-10.77, -1.27, 30.69], [-4.31, 1.75, 30.22], [-2.57, -0.08, 28.35], [-10.95, -2.79, 27.71], [-1.13, 0.58, 37.84], [-9.13, -1.97, 37.47], [-7.55, -3.85, 35.59], [-7.52, -0.78, 35.1], [-9.13, -2.57, 33.1], [-7.53, -5.18, 32.69], [-7.57, -1.26, 30.63], [-9.19, -3.85, 30.24], [-15.43, 0.04, 28.45], [-7.63, -2.63, 27.69], [-13.94, 0.58, 37.84], [-5.93, -1.97, 37.47], [-12.34, 1.82, 35.59], [-4.32, -0.78, 35.1], [-5.93, -2.57, 33.1], [-12.32, 0.49, 32.69], [-4.31, -1.26, 30.63], [-5.96, -3.83, 30.25], [-12.41, 0.1, 28.49], [-4.21, -2.63, 27.61], [-10.74, 0.58, 37.84], [-10.72, 3.69, 37.47], [-9.13, 1.82, 35.59], [-1.12, -0.78, 35.1], [-10.72, 3.1, 33.1], [-9.12, 0.49, 32.69], [-9.06, 4.4, 30.69], [-10.66, 1.83, 30.27], [-9.34, -0.08, 28.35], [-8.93, 2.9, 27.8], [-7.53, 0.58, 37.84], [-7.52, 3.69, 37.47], [-5.93, 1.82, 35.59], [-13.93, -0.78, 35.1], [-7.52, 3.1, 33.1], [-5.92, 0.49, 32.69], [-13.93, -1.27, 30.8], [-7.5, 1.75, 30.25], [-5.92, -0.04, 28.38], [-5.89, 3.03, 27.92]], "largest_force_eV_per_A": 0.077}, "notes_on_the_results": {"warnings": ["BaTiO₃'s bare levels, and so the dipole, are those of its partly filled plane, and may be far from a real surface's. So may the line-up, where the crystals hardly bond.", "The Fermi level has reached r²SCAN's own conduction band, whose carriers hold it back, so the barriers are less sure. The edges are read just behind the relaxed atoms.", "The crystals have begun to react or mix, and the values include that. These atoms have lost at least half of their shortest bonds to their own crystal, and are bonded to the other: 2 O of BaTiO₃ (from Ti to Hf)."]}, "run_times": ["structure search with the learned potential PET-MAD and D3 (190 atoms): 416 s on 16 vCPUs (AMD EPYC).", "r²SCAN+rVV10 potentials and edges of a bulk crystal in our DFT code (5 atoms): 8 s on 16 vCPUs (Intel Xeon).", "HSE06 band edges of a bulk crystal in our DFT code (5 atoms): 6 s on 16 vCPUs (AMD EPYC).", "r²SCAN+rVV10 relaxation of a slab in our DFT code, 3 runs (50 to 190 atoms): 66 to 1,703 s each on 16 vCPUs (AMD EPYC, Intel Xeon).", "r²SCAN+rVV10 single point of a slab in our DFT code (190 atoms): 466 s on 60 vCPUs (AMD EPYC).", "r²SCAN+rVV10 single point of a slab in our DFT code, 2 runs (50 to 140 atoms): 158 to 250 s each on 16 vCPUs (Intel Xeon)."]}